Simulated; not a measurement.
{"material": "P6₃mc ZnO(10-10) on Pnma LaBO₃(101)", "family": "junctions of semiconductors and insulators", "design": {"substrate": "LaBO3", "film": "ZnO", "fit": 1}, "method": "One abrupt interface between two stoichiometric slabs in vacuum, at 0 K, with the film strained to the substrate. Indices are on the axes of each space group's standard setting. Each crystal was relaxed beforehand in r²SCAN+rVV10 in VASP. The learned potential PET-MAD ranked its faces and endings, and with D3 chose the arrangement, and but for magnetic metals and some other magnets set the film's thinning and inner displacements and each slab's far face, which DFT holds as they are. r²SCAN+rVV10 in our DFT code (PAW, 480 eV, dipole correction) relaxed up to 6 Å on each side of the interface, and the same atoms of each slab alone, for up to three pairs of endings. The values are those of the pair with the highest work of separation less the cost of its two cuts, which is the potential's less what the bare slabs gain in DFT. Band edges are those of the unstrained bulk crystals in HSE06, plus any spin–orbit shift from r²SCAN in VASP, lined up by the atoms' potentials in each slab's middle, and followed to the interface along any field there.", "check_against_measurements": {"summary": "The valence offsets were compared with published measurements on 103 pairs, whatever face was measured, and the conduction offsets on 40, many of them derived from measured gaps. They were 0.91 and 0.93 eV off (root mean square). Half of the valence offsets were within 0.38 eV, but 19 missed by over 1 eV, and the worst by 3.9 eV. Sorted afterwards, those with a face that is said to be made neutral by a partly filled plane, or with a warning of a field, did no better than predicting no change, and those with a gap of over 6 eV were about 1.2 eV off. The work and the dipole are unchecked. About a fifth of the library was added after this comparison: most of its magnets, ordered alloys and semimetals, every crystal of over 24 atoms, and those with Pr, Nd or a noble gas.", "properties": {"valence offset": {"bar": "missed, with a mean error in a change of 0.92 eV, against a bar of 0.35 and 1.76 for predicting no change", "least_change_taken_as_resolved": "0.95 eV"}, "conduction offset": {"bar": "missed, with a mean error in a change of 0.70 eV, against a bar of 0.35 and 1.42 for predicting no change", "least_change_taken_as_resolved": "0.95 eV"}}}, "warnings": ["Nothing tests how far the two crystals would react in time, or whether this interface could be grown. Other faces, endings or oxygen contents can give very different values."], "substrate": {"formula": "LaBO3", "space_group": "Pnma", "lattice_lengths_A": [5.806, 5.108, 8.235], "face": "(101)", "cells_in_the_ending": 1, "outer_planes_before_relaxing": "O₂, LaB at 0.4 Å, LaO₂ at 0.9 Å, BO at 1.2 Å", "on_the_relaxed_bare_face": "each element's outermost atom lies at a depth of 0.0 Å for O, 0.3 Å for B and 0.5 Å for La", "hse06_gap_eV": 6.73, "r2scan_rvv10_gap_without_spin_orbit_coupling_eV": 5.33, "spin_orbit_coupling_included": true, "bare_ionisation_energy_eV": 6.79, "bare_electron_affinity_eV": 0.05}, "film": {"formula": "ZnO", "space_group": "P6_3mc", "lattice_lengths_A": [3.232, 3.232, 5.202], "face": "(10-10)", "cells_in_the_ending": 1, "outer_planes_before_relaxing": "ZnO, ZnO at 0.9 Å, ZnO at 2.8 Å", "on_the_relaxed_bare_face": "each element's outermost atom lies at a depth of 0.0 Å for O and 0.3 Å for Zn", "note": "The lattice lengths are the unstrained crystal's, and the bare levels the strained film's.", "hse06_gap_eV": 2.52, "r2scan_rvv10_gap_without_spin_orbit_coupling_eV": 1.19, "spin_orbit_coupling_included": true, "bare_ionisation_energy_eV": 6.94, "bare_electron_affinity_eV": 4.42}, "fit": "3 cells of ZnO(10-10) on 1 of LaBO₃(101), with [0001] along [010], in 51.5 Å² and 176 atoms; the film is strained by +3.9% and −1.8% in the plane and −1.5% along its normal", "values": {"valence_offset_eV": 0.72, "conduction_offset_eV": -3.49, "work_of_separation_J_per_m2": 1.11, "shortest_distance_across_A": 1.99, "interface_dipole_eV": 0.87, "alignment": "straddling (type I), with the lower conduction edge in ZnO and the higher valence edge in ZnO"}, "standard_errors": {}, "definitions": {"valence_offset_eV": "The film's valence edge less the substrate's.", "conduction_offset_eV": "The film's conduction edge less the substrate's.", "work_of_separation_J_per_m2": "The energy to part the interface into two relaxed slabs, with the film still strained.", "shortest_distance_across_A": "The shortest distance between an atom of the substrate and one of the film.", "interface_dipole_eV": "How far joining raises the film's levels against the substrate's, from where a common vacuum level puts them."}, "search": ["the learned potential PET-MAD, with D3's dispersion, relaxed 32 placings, and has a work of separation of 1.13 J/m² for this one", "LaBO₃ ends, before relaxing and in one cell of its face, in O₂, LaB at 0.4 Å, LaO₂ at 0.9 Å, BO at 1.2 Å", "ZnO ends, before relaxing and in one cell of its face, in ZnO, ZnO at 0.9 Å, ZnO at 2.8 Å"], "other_endings": [], "bonding": "shortest distance across 1.99 Å (Zn–O, the film's atom first); contacts within 1.17 times their covalent radii and 0.7 Å of both atoms' shortest: Zn–O 3.9 per nm² at 1.99–2.07 Å, O–La 3.9 per nm² at 2.40–2.65 Å", "structure": {"cell_A": [[5.108, 0.0, 0.0], [0.0, 10.076, 0.0], [0.0, 0.0, 53.76]], "symbols": "O O La B O O La O B O O B O La O O B La O O O O La B O O La O B O O B O La O O B La O O O O La B O O La O B O O B O La O O B La O O O O La B O O La O B O O B O La O O B La O O Zn O Zn O Zn O Zn O Zn O Zn O Zn O Zn O Zn O Zn O Zn O Zn O Zn O Zn O Zn O Zn O Zn O Zn O Zn O Zn O Zn O Zn O Zn O Zn O Zn O Zn O Zn O Zn O Zn O Zn O Zn O Zn O Zn O Zn O Zn O Zn O Zn O Zn O Zn O Zn O Zn O Zn O Zn O Zn O Zn O Zn O Zn O Zn O", "substrate_atoms": 80, "positions_from_the_learned_potential_A": [[5.05, 9.9, 7.06], [2.61, 9.91, 7.07], [1.27, 1.94, 7.53], [3.83, 0.33, 7.41], [0.1, 4.09, 7.87], [2.45, 4.07, 7.9], [1.28, 8.26, 8.18], [3.84, 1.51, 8.16], [1.27, 4.73, 8.13], [3.83, 7.54, 8.74], [1.28, 5.94, 8.8], [3.83, 8.57, 9.64], [1.28, 1.77, 9.82], [3.83, 5.21, 9.56], [5.02, 9.14, 10.04], [2.65, 9.14, 10.05], [1.28, 2.99, 10.49], [3.83, 1.37, 10.58], [0.09, 3.54, 10.89], [2.46, 3.53, 10.9], [5.02, 6.49, 11.71], [2.64, 6.49, 11.71], [1.28, 8.62, 12.07], [3.83, 7.04, 12.14], [0.09, 0.85, 12.56], [2.46, 0.85, 12.56], [1.28, 4.75, 12.86], [3.83, 8.2, 12.86], [1.28, 1.44, 12.94], [3.83, 4.14, 13.55], [1.28, 2.51, 13.8], [3.83, 5.21, 14.41], [1.28, 8.52, 14.49], [3.83, 1.9, 14.49], [5.02, 5.8, 14.79], [2.64, 5.8, 14.79], [1.28, 9.69, 15.21], [3.83, 8.07, 15.29], [0.09, 0.17, 15.63], [2.46, 0.17, 15.63], [5.02, 3.14, 16.47], [2.64, 3.14, 16.47], [1.28, 5.31, 16.8], [3.83, 3.69, 16.89], [0.09, 7.59, 17.3], [2.46, 7.59, 17.3], [1.28, 1.41, 17.6], [3.83, 4.86, 17.61], [1.28, 8.17, 17.69], [3.83, 0.8, 18.3], [1.28, 9.24, 18.54], [3.83, 1.87, 19.15], [1.28, 5.18, 19.23], [3.83, 8.63, 19.24], [5.02, 2.45, 19.54], [2.64, 2.45, 19.54], [1.27, 6.34, 19.95], [3.83, 4.75, 20.06], [0.09, 6.92, 20.35], [2.46, 6.88, 20.4], [5.05, 9.85, 21.1], [2.68, 9.82, 21.35], [1.29, 1.96, 21.54], [3.9, 0.33, 21.61], [0.14, 4.37, 21.95], [2.48, 4.21, 22.13], [1.22, 8.1, 22.42], [3.96, 1.54, 22.24], [1.31, 4.84, 22.48], [3.85, 7.34, 23.12], [1.3, 5.84, 23.42], [3.78, 8.41, 23.97], [1.58, 1.55, 24.03], [3.9, 5.15, 24.05], [4.84, 9.28, 23.94], [2.6, 8.73, 24.61], [1.31, 2.81, 24.52], [3.89, 1.18, 24.66], [0.02, 3.21, 24.43], [2.31, 3.58, 25.07], [4.11, 1.54, 46.42], [2.28, 1.54, 46.7], [1.72, 3.22, 45.97], [4.85, 3.22, 45.88], [4.25, 3.21, 43.95], [2.29, 3.21, 44.0], [1.73, 1.53, 43.15], [4.85, 1.53, 43.14], [4.26, 1.53, 41.26], [2.28, 1.53, 41.25], [1.71, 3.21, 40.38], [4.84, 3.21, 40.39], [4.26, 3.21, 38.51], [2.28, 3.21, 38.49], [1.71, 1.53, 37.62], [4.84, 1.53, 37.64], [4.26, 1.53, 35.75], [2.28, 1.53, 35.73], [1.71, 3.21, 34.87], [4.84, 3.21, 34.88], [4.26, 3.21, 32.99], [2.28, 3.21, 32.98], [1.71, 1.53, 32.11], [4.84, 1.53, 32.13], [4.25, 1.54, 30.24], [2.26, 1.5, 30.22], [1.71, 9.86, 29.4], [4.84, 9.92, 29.44], [4.2, 3.34, 27.52], [2.24, 3.25, 27.69], [1.54, 1.56, 27.22], [4.77, 1.54, 26.85], [4.11, 4.89, 46.42], [2.28, 4.89, 46.7], [1.72, 6.57, 45.97], [4.85, 6.57, 45.88], [4.25, 6.57, 43.95], [2.29, 6.57, 44.0], [1.73, 4.89, 43.15], [4.85, 4.89, 43.14], [4.26, 4.89, 41.26], [2.28, 4.89, 41.25], [1.71, 6.57, 40.38], [4.84, 6.57, 40.39], [4.26, 6.57, 38.51], [2.28, 6.57, 38.49], [1.71, 4.89, 37.62], [4.84, 4.89, 37.64], [4.26, 4.89, 35.75], [2.28, 4.89, 35.73], [1.71, 6.57, 34.87], [4.84, 6.57, 34.88], [4.26, 6.57, 32.99], [2.28, 6.57, 32.98], [1.71, 4.89, 32.11], [4.84, 4.89, 32.13], [4.25, 4.94, 30.25], [2.27, 4.98, 30.23], [1.66, 3.26, 29.56], [4.8, 3.24, 29.41], [4.25, 6.63, 27.4], [2.25, 6.53, 27.25], [1.58, 4.78, 26.62], [4.74, 4.94, 26.52], [4.11, 8.25, 46.42], [2.28, 8.25, 46.7], [1.72, 9.93, 45.97], [4.85, 9.93, 45.88], [4.25, 9.93, 43.95], [2.29, 9.93, 44.0], [1.73, 8.25, 43.15], [4.85, 8.25, 43.14], [4.26, 8.25, 41.26], [2.28, 8.25, 41.25], [1.71, 9.93, 40.38], [4.84, 9.93, 40.39], [4.26, 9.93, 38.51], [2.28, 9.93, 38.49], [1.71, 8.25, 37.62], [4.84, 8.25, 37.64], [4.26, 8.25, 35.75], [2.28, 8.25, 35.73], [1.71, 9.93, 34.87], [4.84, 9.93, 34.88], [4.26, 9.93, 32.99], [2.28, 9.93, 32.98], [1.71, 8.25, 32.11], [4.84, 8.25, 32.13], [4.27, 8.2, 30.25], [2.29, 8.19, 30.2], [1.7, 6.58, 29.2], [4.83, 6.57, 29.31], [4.28, 9.79, 27.57], [2.29, 9.91, 27.45], [1.7, 8.29, 26.35], [4.9, 8.26, 26.64]], "relaxed_positions_A": [[5.05, 9.9, 7.06], [2.61, 9.91, 7.07], [1.27, 1.94, 7.53], [3.83, 0.33, 7.41], [0.1, 4.09, 7.87], [2.45, 4.07, 7.9], [1.28, 8.26, 8.18], [3.84, 1.51, 8.16], [1.27, 4.73, 8.13], [3.83, 7.54, 8.74], [1.28, 5.94, 8.8], [3.83, 8.57, 9.64], [1.28, 1.77, 9.82], [3.83, 5.21, 9.56], [5.02, 9.14, 10.04], [2.65, 9.14, 10.05], [1.28, 2.99, 10.49], [3.83, 1.37, 10.58], [0.09, 3.54, 10.89], [2.46, 3.53, 10.9], [5.02, 6.49, 11.71], [2.64, 6.49, 11.71], [1.28, 8.62, 12.07], [3.83, 7.04, 12.14], [0.09, 0.85, 12.56], [2.46, 0.85, 12.56], [1.28, 4.75, 12.86], [3.83, 8.2, 12.86], [1.28, 1.44, 12.94], [3.83, 4.14, 13.55], [1.28, 2.51, 13.8], [3.83, 5.21, 14.41], [1.28, 8.52, 14.49], [3.83, 1.9, 14.49], [5.02, 5.8, 14.79], [2.64, 5.8, 14.79], [1.28, 9.69, 15.21], [3.83, 8.07, 15.29], [0.09, 0.17, 15.63], [2.46, 0.17, 15.63], [5.02, 3.14, 16.47], [2.64, 3.14, 16.47], [1.28, 5.31, 16.8], [3.83, 3.69, 16.89], [0.09, 7.59, 17.3], [2.46, 7.59, 17.3], [1.28, 1.41, 17.6], [3.83, 4.86, 17.61], [1.28, 8.17, 17.69], [3.83, 0.8, 18.3], [1.28, 9.24, 18.54], [3.83, 1.87, 19.15], [1.28, 5.18, 19.23], [3.83, 8.63, 19.24], [5.02, 2.45, 19.54], [2.64, 2.45, 19.54], [1.28, 6.34, 19.96], [3.83, 4.75, 20.04], [0.09, 6.91, 20.37], [2.46, 6.88, 20.4], [5.04, 9.84, 21.11], [2.67, 9.82, 21.38], [1.29, 1.96, 21.53], [3.9, 0.32, 21.62], [0.13, 4.35, 21.96], [2.48, 4.19, 22.12], [1.23, 8.09, 22.42], [3.96, 1.54, 22.26], [1.3, 4.82, 22.48], [3.84, 7.34, 23.14], [1.3, 5.83, 23.42], [3.78, 8.41, 23.99], [1.59, 1.55, 24.05], [3.9, 5.12, 24.01], [4.86, 9.26, 23.99], [2.6, 8.74, 24.63], [1.31, 2.81, 24.54], [3.89, 1.17, 24.66], [0.02, 3.21, 24.47], [2.3, 3.58, 25.1], [4.09, 1.55, 46.44], [2.25, 1.55, 46.71], [1.69, 3.22, 45.99], [4.82, 3.23, 45.89], [4.23, 3.22, 43.97], [2.26, 3.22, 44.01], [1.7, 1.54, 43.17], [4.83, 1.54, 43.16], [4.24, 1.54, 41.28], [2.26, 1.54, 41.26], [1.68, 3.22, 40.39], [4.81, 3.22, 40.41], [4.24, 3.22, 38.52], [2.26, 3.22, 38.51], [1.68, 1.54, 37.64], [4.81, 1.54, 37.65], [4.24, 1.54, 35.77], [2.26, 1.54, 35.75], [1.68, 3.22, 34.88], [4.81, 3.22, 34.9], [4.24, 3.22, 33.01], [2.26, 3.22, 32.99], [1.68, 1.54, 32.12], [4.81, 1.54, 32.14], [4.23, 1.56, 30.25], [2.24, 1.51, 30.24], [1.69, 9.86, 29.41], [4.83, 9.93, 29.48], [4.18, 3.35, 27.51], [2.22, 3.26, 27.71], [1.52, 1.57, 27.23], [4.76, 1.54, 26.87], [4.09, 4.9, 46.44], [2.25, 4.9, 46.71], [1.69, 6.58, 45.99], [4.82, 6.58, 45.89], [4.23, 6.58, 43.97], [2.26, 6.58, 44.01], [1.7, 4.9, 43.17], [4.83, 4.9, 43.16], [4.24, 4.9, 41.28], [2.26, 4.9, 41.26], [1.68, 6.58, 40.39], [4.81, 6.58, 40.41], [4.24, 6.58, 38.52], [2.26, 6.58, 38.51], [1.68, 4.9, 37.64], [4.81, 4.9, 37.65], [4.24, 4.9, 35.77], [2.26, 4.9, 35.75], [1.68, 6.58, 34.88], [4.81, 6.58, 34.9], [4.24, 6.58, 33.01], [2.26, 6.58, 32.99], [1.68, 4.9, 32.12], [4.81, 4.9, 32.14], [4.23, 4.95, 30.26], [2.25, 4.99, 30.25], [1.64, 3.28, 29.57], [4.78, 3.25, 29.42], [4.24, 6.63, 27.41], [2.24, 6.54, 27.26], [1.57, 4.79, 26.6], [4.73, 4.95, 26.53], [4.09, 8.26, 46.44], [2.25, 8.26, 46.71], [1.69, 9.94, 45.99], [4.82, 9.94, 45.89], [4.23, 9.94, 43.97], [2.26, 9.94, 44.01], [1.7, 8.26, 43.17], [4.83, 8.26, 43.16], [4.24, 8.26, 41.28], [2.26, 8.26, 41.26], [1.68, 9.94, 40.39], [4.81, 9.94, 40.41], [4.24, 9.94, 38.52], [2.26, 9.94, 38.51], [1.68, 8.26, 37.64], [4.81, 8.26, 37.65], [4.24, 8.26, 35.77], [2.26, 8.26, 35.75], [1.68, 9.94, 34.88], [4.81, 9.94, 34.9], [4.24, 9.94, 33.01], [2.26, 9.94, 32.99], [1.68, 8.26, 32.12], [4.81, 8.26, 32.14], [4.25, 8.21, 30.26], [2.27, 8.2, 30.22], [1.68, 6.59, 29.19], [4.81, 6.57, 29.33], [4.26, 9.81, 27.6], [2.28, 9.93, 27.47], [1.69, 8.3, 26.35], [4.92, 8.27, 26.71]], "largest_force_eV_per_A": 0.072}, "run_times": ["structure search with the learned potential PET-MAD and D3 (176 atoms): 338 s on 16 vCPUs (AMD EPYC).", "r²SCAN+rVV10 potentials and edges of a bulk crystal in our DFT code, 2 runs (4 to 20 atoms): 4 to 9 s each on 16 vCPUs (AMD EPYC).", "HSE06 band edges of a bulk crystal in our DFT code, 2 runs (4 to 20 atoms): 13 to 14 s each on 16 vCPUs (AMD EPYC, Intel Xeon).", "r²SCAN+rVV10 relaxation of a slab in our DFT code, 3 runs (80 to 176 atoms): 67 to 616 s each on 16 vCPUs (Intel Xeon).", "r²SCAN+rVV10 single point of a slab in our DFT code, 3 runs (80 to 176 atoms): 28 to 111 s each on 16 vCPUs (Intel Xeon)."]}